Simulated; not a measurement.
{"material": "Pnma PrScO₃(100) on Fd-3m ZnAl₂O₄(110)", "family": "junctions of semiconductors and insulators", "design": {"substrate": "ZnAl2O4", "film": "PrScO3", "fit": 1}, "method": "One abrupt interface between two stoichiometric slabs in vacuum, at 0 K, with the film strained to the substrate. Indices are on the axes of each space group's standard setting. Each crystal was relaxed beforehand in r²SCAN+rVV10 in VASP. The learned potential PET-MAD ranked its faces and endings, and with D3 chose the arrangement, and but for magnetic metals and some other magnets set the film's thinning and inner displacements and each slab's far face, which DFT holds as they are. r²SCAN+rVV10 in our DFT code (PAW, 480 eV, dipole correction) relaxed up to 6 Å on each side of the interface, and the same atoms of each slab alone, for up to three pairs of endings. The values are those of the pair with the highest work of separation less the cost of its two cuts, which is the potential's less what the bare slabs gain in DFT. Band edges are those of the unstrained bulk crystals in HSE06, plus any spin–orbit shift from r²SCAN in VASP, lined up by the atoms' potentials in each slab's middle, and followed to the interface along any field there.", "check_against_measurements": {"summary": "The valence offsets were compared with published measurements on 103 pairs, whatever face was measured, and the conduction offsets on 40, many of them derived from measured gaps. They were 0.91 and 0.93 eV off (root mean square). Half of the valence offsets were within 0.38 eV, but 19 missed by over 1 eV, and the worst by 3.9 eV. Sorted afterwards, those with a face that is said to be made neutral by a partly filled plane, or with a warning of a field, did no better than predicting no change, and those with a gap of over 6 eV were about 1.2 eV off. The work and the dipole are unchecked. About a fifth of the library was added after this comparison: most of its magnets, ordered alloys and semimetals, every crystal of over 24 atoms, and those with Pr, Nd or a noble gas.", "properties": {"valence offset": {"bar": "missed, with a mean error in a change of 0.92 eV, against a bar of 0.35 and 1.76 for predicting no change", "least_change_taken_as_resolved": "0.95 eV"}, "conduction offset": {"bar": "missed, with a mean error in a change of 0.70 eV, against a bar of 0.35 and 1.42 for predicting no change", "least_change_taken_as_resolved": "0.95 eV"}}}, "known_limit": "Our DFT code often warns that a k-mesh, which is shifted off Γ, lacks the crystal's symmetry. For 107 bulk crystals with that warning, the HSE06 gaps were within 0.1 eV of VASP's. Its effect on the slabs is untested.", "warnings": ["The 4f electrons of Pr are held in the core, as for a trivalent atom, by pslibrary's PAW files with an added f projector that was set by agreement with VASP.", "In real PrScO₃, 4f levels can lie inside this gap, which may then be narrower by over 1 eV, with a higher valence edge, and neither code has them.", "Nothing tests how far the two crystals would react in time, or whether this interface could be grown. Other faces, endings or oxygen contents can give very different values."], "caution": "Some of these results are doubtful; see the notes after them.", "substrate": {"formula": "ZnAl2O4", "space_group": "Fd-3m", "lattice_lengths_A": [8.061, 8.061, 8.061], "face": "(110)", "cells_in_the_ending": 1, "outer_planes_before_relaxing": "AlO, O at 0.3 Å, Zn₂Al₂O₄ at 1.6 Å, Al₂O₂ at 2.9 Å (the cut goes through a plane of Al₂O₂, and leaves it partly filled, with AlO)", "on_the_relaxed_bare_face": "each element's outermost atom lies at a depth of 0.0 Å for O, 0.5 Å for Al and 1.3 Å for Zn", "hse06_gap_eV": 6.04, "r2scan_rvv10_gap_without_spin_orbit_coupling_eV": 4.76, "spin_orbit_coupling_included": true, "bare_ionisation_energy_eV": 8.56, "bare_electron_affinity_eV": 2.52}, "film": {"formula": "PrScO3", "space_group": "Pnma", "lattice_lengths_A": [5.805, 8.038, 5.608], "face": "(100)", "cells_in_the_ending": 1, "outer_planes_before_relaxing": "O₂, PrO at 0.9 Å, Sc₂O at 1.2 Å, Pr at 1.5 Å", "on_the_relaxed_bare_face": "each element's outermost atom lies at a depth of 0.0 Å for O, 0.8 Å for Pr and 0.9 Å for Sc", "note": "The lattice lengths are the unstrained crystal's, and the bare levels the strained film's.", "hse06_gap_eV": 6.07, "r2scan_rvv10_gap_without_spin_orbit_coupling_eV": 4.87, "spin_orbit_coupling_included": true, "bare_ionisation_energy_eV": 7.11, "bare_electron_affinity_eV": 1.04}, "fit": "1 cell of PrScO₃(100) on 1 of ZnAl₂O₄(110), with [001] along [1-10], in 45.9 Å² and 168 atoms; the film is strained by +1.6% and +0.3% in the plane and −0.8% along its normal", "values": {"valence_offset_eV": -0.0, "conduction_offset_eV": 0.02, "work_of_separation_J_per_m2": 2.98, "shortest_distance_across_A": 1.79, "interface_dipole_eV": -1.46, "alignment": "between types I and II, as the two valence edges are nearly level"}, "standard_errors": {}, "definitions": {"valence_offset_eV": "The film's valence edge less the substrate's.", "conduction_offset_eV": "The film's conduction edge less the substrate's.", "work_of_separation_J_per_m2": "The energy to part the interface into two relaxed slabs, with the film still strained.", "shortest_distance_across_A": "The shortest distance between an atom of the substrate and one of the film.", "interface_dipole_eV": "How far joining raises the film's levels against the substrate's, from where a common vacuum level puts them."}, "search": ["the learned potential PET-MAD, with D3's dispersion, relaxed 32 placings, and has a work of separation of 3.02 J/m² for this one", "ZnAl₂O₄ ends, before relaxing and in one cell of its face, in AlO, O at 0.3 Å, Zn₂Al₂O₄ at 1.6 Å, Al₂O₂ at 2.9 Å (the cut goes through a plane of Al₂O₂, and leaves it partly filled, with AlO)", "PrScO₃ ends, before relaxing and in one cell of its face, in O₂, PrO at 0.9 Å, Sc₂O at 1.2 Å, Pr at 1.5 Å", "the potential has no spin, and was given La in place of Pr"], "other_endings": [], "bonding": "shortest distance across 1.79 Å (O–Al, the film's atom first); contacts within 1.17 times their covalent radii and 0.7 Å of both atoms' shortest: O–Al 4.4 per nm² at 1.79–1.95 Å, O–Zn 2.2 per nm² at 1.95 Å, Sc–O 4.4 per nm² at 2.03 Å, Pr–O 4.4 per nm² at 2.44–3.09 Å", "structure": {"cell_A": [[5.7, 0.0, 0.0], [0.0, 8.061, 0.0], [0.0, 0.0, 53.76]], "symbols": "O Al O Zn Zn Al Al O O O O O O Al Al O O Zn Zn Al Al O O O O O O Al Al O O Zn Zn Al Al O O O O O O Al Al O O Zn Zn Al Al O O O O O O Al Al O O Zn Zn Al Al O O O O O O Al Al O O Zn Zn Al Al O O O O O O Al Al O O Zn Zn Al Al O O O O O Al O O O Pr O Sc Sc O Pr O O O O Pr O Sc Sc O Pr O O O O Pr O Sc Sc O Pr O O O O Pr O Sc Sc O Pr O O O O Pr O Sc Sc O Pr O O O O Pr O Sc Sc O Pr O O O O Pr O Sc Sc O Pr O O", "substrate_atoms": 98, "positions_from_the_learned_potential_A": [[2.87, 4.61, 6.91], [2.85, 3.01, 7.44], [2.85, 1.2, 7.4], [2.85, 5.99, 8.22], [5.7, 3.91, 8.8], [1.57, 0.88, 8.74], [4.13, 0.88, 8.74], [4.17, 2.83, 8.68], [4.33, 7.19, 8.67], [1.53, 2.83, 8.67], [1.37, 7.19, 8.67], [2.85, 1.16, 10.02], [0.0, 0.92, 9.73], [0.0, 7.0, 9.87], [2.85, 3.04, 10.14], [2.85, 4.9, 10.17], [0.0, 5.15, 10.18], [5.7, 1.97, 11.44], [2.85, 7.97, 11.52], [4.26, 5.07, 11.45], [1.44, 5.07, 11.45], [1.24, 6.94, 11.45], [1.56, 3.13, 11.48], [4.46, 6.94, 11.45], [4.14, 3.14, 11.48], [0.0, 5.15, 12.72], [2.85, 4.92, 12.72], [2.85, 3.02, 12.88], [0.0, 7.05, 12.88], [0.0, 0.89, 13.04], [2.85, 1.12, 13.04], [2.85, 6.05, 14.31], [0.0, 4.03, 14.31], [1.42, 1.01, 14.31], [4.28, 1.01, 14.31], [4.11, 2.91, 14.31], [4.44, 7.17, 14.31], [1.59, 2.91, 14.31], [1.26, 7.17, 14.31], [2.85, 1.12, 15.57], [0.0, 0.89, 15.57], [0.0, 7.05, 15.73], [2.85, 3.02, 15.73], [2.85, 4.92, 15.89], [0.0, 5.15, 15.89], [0.0, 2.02, 17.16], [2.85, 0.0, 17.16], [4.28, 5.04, 17.16], [1.42, 5.04, 17.16], [1.26, 6.94, 17.16], [1.59, 3.14, 17.16], [4.44, 6.94, 17.16], [4.11, 3.14, 17.16], [0.0, 5.15, 18.42], [2.85, 4.92, 18.42], [2.85, 3.02, 18.58], [0.0, 7.05, 18.58], [0.0, 0.89, 18.74], [2.85, 1.12, 18.74], [2.85, 6.05, 20.01], [0.0, 4.03, 20.01], [1.42, 1.01, 20.01], [4.28, 1.01, 20.01], [4.11, 2.91, 20.01], [4.44, 7.17, 20.01], [1.59, 2.91, 20.01], [1.26, 7.17, 20.01], [2.85, 1.12, 21.27], [0.0, 0.89, 21.27], [0.0, 7.05, 21.43], [2.85, 3.02, 21.43], [2.85, 4.92, 21.59], [0.0, 5.15, 21.59], [5.7, 1.99, 22.86], [2.85, 8.04, 22.84], [4.28, 5.04, 22.85], [1.42, 5.04, 22.86], [1.25, 6.94, 22.88], [1.57, 3.13, 22.84], [4.44, 6.93, 22.86], [4.13, 3.13, 22.82], [0.0, 5.14, 24.16], [2.85, 4.9, 24.09], [2.86, 3.0, 24.19], [5.68, 7.04, 24.36], [5.69, 0.93, 24.5], [2.86, 1.14, 24.39], [2.9, 6.11, 25.6], [5.67, 4.13, 25.8], [1.45, 1.0, 25.61], [4.29, 0.96, 25.77], [4.11, 2.92, 25.63], [4.43, 7.19, 25.69], [1.51, 2.89, 25.67], [1.31, 7.23, 25.69], [2.75, 1.09, 26.91], [2.85, 3.16, 26.85], [2.52, 4.93, 27.09], [1.63, 5.07, 46.85], [1.63, 0.8, 46.85], [0.86, 2.94, 46.13], [4.1, 6.97, 46.22], [3.42, 0.82, 45.91], [3.42, 5.05, 45.91], [3.18, 2.94, 45.83], [0.7, 6.97, 45.83], [5.24, 4.56, 44.82], [5.24, 1.32, 44.83], [2.47, 5.35, 44.18], [2.47, 0.53, 44.19], [3.69, 2.94, 43.38], [0.18, 6.97, 43.31], [0.71, 0.91, 43.11], [0.71, 4.97, 43.11], [1.27, 2.94, 42.98], [3.55, 6.97, 42.8], [4.73, 4.55, 41.94], [4.72, 1.32, 41.95], [1.88, 5.35, 41.34], [1.87, 0.52, 41.34], [0.69, 2.94, 40.49], [4.17, 6.97, 40.41], [3.6, 0.92, 40.2], [3.6, 4.95, 40.2], [3.02, 2.94, 39.99], [0.8, 6.97, 39.91], [5.32, 4.55, 39.06], [5.32, 1.32, 39.07], [2.47, 5.35, 38.46], [2.47, 0.52, 38.46], [3.65, 2.94, 37.61], [0.17, 6.97, 37.53], [0.75, 0.92, 37.32], [0.75, 4.95, 37.32], [1.32, 2.94, 37.11], [3.54, 6.97, 37.04], [4.73, 4.55, 36.18], [4.72, 1.32, 36.19], [1.88, 5.35, 35.58], [1.87, 0.52, 35.58], [0.69, 2.94, 34.73], [4.17, 6.97, 34.65], [3.6, 0.92, 34.44], [3.6, 4.95, 34.44], [3.02, 2.94, 34.24], [0.8, 6.97, 34.16], [5.32, 4.55, 33.31], [5.32, 1.32, 33.31], [2.46, 5.36, 32.73], [2.46, 0.52, 32.71], [3.64, 2.94, 31.83], [0.18, 6.98, 31.8], [0.77, 0.9, 31.53], [0.77, 4.97, 31.54], [1.32, 2.93, 31.33], [3.53, 6.96, 31.35], [4.77, 4.49, 30.44], [4.79, 1.4, 30.37], [1.93, 5.46, 29.88], [1.9, 0.49, 29.77], [0.58, 2.89, 28.98], [4.21, 6.99, 28.95], [3.62, 0.88, 28.74], [3.63, 5.03, 28.78], [3.1, 2.96, 28.62], [0.71, 6.86, 28.03], [5.41, 4.67, 27.67], [5.44, 1.13, 27.32]], "relaxed_positions_A": [[2.87, 4.61, 6.91], [2.85, 3.01, 7.44], [2.85, 1.2, 7.4], [2.85, 5.99, 8.22], [5.7, 3.91, 8.8], [1.57, 0.88, 8.74], [4.13, 0.88, 8.74], [4.17, 2.83, 8.68], [4.33, 7.19, 8.67], [1.53, 2.83, 8.67], [1.37, 7.19, 8.67], [2.85, 1.16, 10.02], [0.0, 0.92, 9.73], [0.0, 7.0, 9.87], [2.85, 3.04, 10.14], [2.85, 4.9, 10.17], [0.0, 5.15, 10.18], [5.7, 1.97, 11.44], [2.85, 7.97, 11.52], [4.26, 5.07, 11.45], [1.44, 5.07, 11.45], [1.24, 6.94, 11.45], [1.56, 3.13, 11.48], [4.46, 6.94, 11.45], [4.14, 3.14, 11.48], [0.0, 5.15, 12.72], [2.85, 4.92, 12.72], [2.85, 3.02, 12.88], [0.0, 7.05, 12.88], [0.0, 0.89, 13.04], [2.85, 1.12, 13.04], [2.85, 6.05, 14.31], [0.0, 4.03, 14.31], [1.42, 1.01, 14.31], [4.28, 1.01, 14.31], [4.11, 2.91, 14.31], [4.44, 7.17, 14.31], [1.59, 2.91, 14.31], [1.26, 7.17, 14.31], [2.85, 1.12, 15.57], [0.0, 0.89, 15.57], [0.0, 7.05, 15.73], [2.85, 3.02, 15.73], [2.85, 4.92, 15.89], [0.0, 5.15, 15.89], [0.0, 2.02, 17.16], [2.85, 0.0, 17.16], [4.28, 5.04, 17.16], [1.42, 5.04, 17.16], [1.26, 6.94, 17.16], [1.59, 3.14, 17.16], [4.44, 6.94, 17.16], [4.11, 3.14, 17.16], [0.0, 5.15, 18.42], [2.85, 4.92, 18.42], [2.85, 3.02, 18.58], [0.0, 7.05, 18.58], [0.0, 0.89, 18.74], [2.85, 1.12, 18.74], [2.85, 6.05, 20.01], [0.0, 4.03, 20.01], [1.42, 1.01, 20.01], [4.28, 1.01, 20.01], [4.11, 2.91, 20.01], [4.44, 7.17, 20.01], [1.59, 2.91, 20.01], [1.26, 7.17, 20.01], [2.85, 1.12, 21.27], [0.0, 0.89, 21.27], [0.0, 7.05, 21.43], [2.85, 3.02, 21.43], [2.85, 4.92, 21.59], [0.0, 5.15, 21.59], [5.7, 1.99, 22.87], [2.85, 8.04, 22.85], [4.28, 5.04, 22.85], [1.42, 5.04, 22.86], [1.25, 6.94, 22.88], [1.57, 3.13, 22.84], [4.44, 6.94, 22.87], [4.13, 3.13, 22.83], [0.0, 5.14, 24.16], [2.85, 4.9, 24.1], [2.86, 3.0, 24.2], [5.69, 7.05, 24.37], [5.69, 0.93, 24.51], [2.86, 1.14, 24.4], [2.91, 6.12, 25.6], [5.67, 4.14, 25.81], [1.45, 1.0, 25.64], [4.29, 0.96, 25.78], [4.11, 2.92, 25.64], [4.43, 7.2, 25.7], [1.51, 2.89, 25.68], [1.3, 7.22, 25.7], [2.76, 1.07, 26.91], [2.84, 3.19, 26.86], [2.52, 4.95, 27.1], [1.63, 5.07, 46.83], [1.63, 0.8, 46.84], [0.85, 2.94, 46.11], [4.1, 6.96, 46.21], [3.41, 0.82, 45.9], [3.41, 5.05, 45.9], [3.18, 2.93, 45.81], [0.69, 6.97, 45.82], [5.23, 4.55, 44.81], [5.23, 1.31, 44.81], [2.47, 5.34, 44.17], [2.47, 0.52, 44.17], [3.68, 2.93, 43.37], [0.18, 6.96, 43.3], [0.71, 0.9, 43.1], [0.71, 4.96, 43.1], [1.27, 2.93, 42.97], [3.55, 6.96, 42.78], [4.72, 4.55, 41.93], [4.72, 1.31, 41.93], [1.87, 5.35, 41.32], [1.87, 0.52, 41.32], [0.69, 2.93, 40.47], [4.17, 6.96, 40.4], [3.59, 0.92, 40.19], [3.59, 4.95, 40.19], [3.02, 2.93, 39.98], [0.8, 6.96, 39.9], [5.31, 4.55, 39.05], [5.32, 1.31, 39.06], [2.47, 5.35, 38.45], [2.46, 0.52, 38.45], [3.65, 2.93, 37.6], [0.17, 6.96, 37.52], [0.74, 0.92, 37.31], [0.74, 4.95, 37.31], [1.32, 2.93, 37.1], [3.54, 6.96, 37.02], [4.72, 4.55, 36.17], [4.72, 1.31, 36.18], [1.87, 5.35, 35.57], [1.87, 0.52, 35.57], [0.69, 2.93, 34.72], [4.17, 6.96, 34.64], [3.59, 0.92, 34.43], [3.59, 4.95, 34.43], [3.02, 2.93, 34.22], [0.8, 6.96, 34.15], [5.31, 4.55, 33.29], [5.32, 1.31, 33.3], [2.45, 5.37, 32.72], [2.46, 0.51, 32.69], [3.66, 2.94, 31.86], [0.16, 6.97, 31.8], [0.77, 0.88, 31.52], [0.77, 4.98, 31.53], [1.34, 2.93, 31.33], [3.52, 6.96, 31.32], [4.78, 4.47, 30.44], [4.78, 1.41, 30.37], [1.92, 5.49, 29.87], [1.89, 0.45, 29.75], [0.57, 2.88, 29.01], [4.23, 6.99, 28.96], [3.62, 0.87, 28.74], [3.64, 5.03, 28.79], [3.05, 2.96, 28.62], [0.72, 6.85, 28.03], [5.41, 4.66, 27.68], [5.47, 1.12, 27.33]], "largest_force_eV_per_A": 0.017}, "notes_on_the_results": {"warnings": ["ZnAl₂O₄'s bare levels, and so the dipole, are those of its partly filled plane, and may be far from a real surface's. So may the line-up, where the crystals hardly bond."]}, "run_times": ["structure search with the learned potential PET-MAD and D3 (168 atoms): 375 s on 16 vCPUs (AMD EPYC).", "r²SCAN+rVV10 potentials and edges of a bulk crystal in our DFT code, 2 runs (14 to 20 atoms): 6 to 7 s each on 16 vCPUs (AMD EPYC).", "HSE06 band edges of a bulk crystal in our DFT code (14 atoms): 9 s on 16 vCPUs (AMD EPYC).", "HSE06 band edges of a bulk crystal in our DFT code (20 atoms): 122 s on 60 vCPUs (AMD EPYC).", "r²SCAN+rVV10 relaxation of a slab in our DFT code, 3 runs (70 to 168 atoms): 53 to 320 s each on 16 vCPUs (AMD EPYC, Intel Xeon).", "r²SCAN+rVV10 single point of a slab in our DFT code, 3 runs (70 to 168 atoms): 37 to 188 s each on 16 vCPUs (AMD EPYC)."]}